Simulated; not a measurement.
{"property": "local vibrational modes of a defect", "host": "4H-SiC", "formula": "SiC", "defect": "Cl on a site of C paired with P on a site of Si", "symbol": "Cl_C–P_Si", "charge": "+2", "space_group_of_the_host": "P6_3mc", "series": ["Local modes of P on a site of Si paired with another defect, in 4H-SiC", "Local modes of Cl_C–P_Si in 4H-SiC, by charge", "Local modes of Cl_C–P_Si(+2) across hosts"], "method": "Every value is calculated by DFT, and not measured, in the plane-wave PAW program VASP 6.6.1, and is in the meta-GGA r²SCAN unless it's under another method's name. The cell has 96 sites, on the lattice of r²SCAN in our DFT code, with one mean-value k-point, a cutoff of 500 eV and the PAW files C_GW_new, Cl_GW, P_GW and Si. Its charge has a uniform background, and its forces no correction for that. Each run began with a rough one in PBEsol, from neutral atoms, whose mismatch in charge can set off a BRMIX warning there. The form and spin that it starts from were the lowest at this charge in HSE06, in a search of many sites, shapes and spins in our DFT code, on an earlier build, in which this charge is stable for some Fermi levels. That leaves out states whose carrier spreads into the host's bands. Such a search misses a lower form in about 4% of cases. r²SCAN relaxed that start, and moved the light atom (P#1) by ±0.02 Å along three axes. The other force constants began as the perfect supercell's in r²SCAN, with guessed springs for new bonds. Those that a local mode needs were then calculated, by further moves along it, until at least 95% of it lay along calculated moves. That analysis is by our own code. To compare methods, the screened hybrid HSE06 and the GGAs PBEsol and RPBE were each set to relax the defect in that cell, and to move it there along the highest of those modes, up to three (only the highest of a degenerate set), allowing for a small change in their shape. All keep that one lattice. Each method's own would change its values. There is no dispersion term, spin–orbit coupling, temperature or zero-point expansion of the lattice.", "lab_check": "For modes of heavier atoms, r²SCAN passed a check against 45 measured lines in semiconductors, with none in an oxide. It found no mode for one. Its harmonic values of the rest were 2.0% off on average and 9% at worst, and its changes between defects in one host were 8% off, with the right sign in 269 of the 270 that were over 3%. HSE06 was about 2% off, and PBEsol and RPBE 3 to 4% too low. Over both H and heavier atoms, 45 isotope shifts were 4.6% off. Most of the measured lines were read in abstracts, reviews and tables, and no mode in a gap of the host's bands was among them.", "known_error": "In 95 defects in oxides, nitrides and other crystals with wide gaps, a cell of about twice this size changed local modes by 0.5% on average and 2.6% at most, but for one that relaxed otherwise. A 2×2×2 k-mesh changed those of about 120 defects by 0.2% on average and 3% at most. Harder PAW files at 950 eV changed 115 defects' modes by 0.5% on average and 7% at most. Moving every atom changed three defects' by at most 0.2%. A mode near a band's edge can count as local in one cell and not in another, and one can be missed if it's weakly localised, above all in a gap, or if it lies mostly on a displaced neighbour. Under 1,000 cm⁻¹ HSE06's values, which come from its forces, are now and then rough. ", "definitions": "A local mode here lies outside the perfect crystal's phonon bands (over 1% above their top, or in a gap and 2.5% clear of them), and has at least 30% of its kinetic energy on the light atoms and their neighbours. The defect's other atoms may have modes of their own, which are given apart, and only where they were calculated and lie over 2% above the bands. The point group is that of the atoms within about 3 Å of the defect, to 0.05 Å. Modes that it makes degenerate are given as one, at their mean, since the cell's shape and its k-points can split them, and can lower the point group too. Wavenumbers are harmonic unless they're called anharmonic, and are for each element's commonest isotope. Whether a mode shows in infrared absorption or Raman scattering isn't calculated. A light atom's force constants and own wavenumbers are with every other atom held, along its three principal axes, and aren't lines of a spectrum. Its quartiles are those of the wavenumbers among which its kinetic energy along that axis is shared once all atoms move. Inside the host's bands these are rough, since they rest mostly on the perfect crystal's force constants, and are no sharp lines. A small v is a vacancy.", "structure_in_r²SCAN": {"shape": "One Cl lies on a 4-fold site of C, with 3 Si at 2.24 to 2.27 Å and 1 P at 2.73 Å. One P lies 0.83 Å from a 4-fold site of Si, with 3 C at 1.80 to 1.81 Å and 2 Si at 2.43 Å. Those two atoms are 2.73 Å apart.", "point_group": "Cs", "atoms_Å": {"P#1": "0.000 0.000 0.000", "C#2": "-0.002 -0.747 1.634", "C#3": "1.563 0.099 -0.907", "C#4": "-1.566 0.098 -0.903", "Si#5": "1.501 1.895 -0.233", "Si#6": "-1.506 1.895 -0.232", "Cl#7": "-0.005 -2.569 -0.915"}, "largest_force_left_eV/Å": 0.003}, "electrons_in_r²SCAN": {"net_spin_μB": 0, "least_gap_within_one_spin_at_the_k_point_eV": 1.93, "energies_of_other_net_spins_above_it_unrelaxed_eV": {"2 μB": 1.86}}, "top_of_the_host's_phonon_bands_in_r²SCAN": "956 cm⁻¹, from the force constants of a perfect cell of 160 sites. Those lack the long-range field of the longest longitudinal optical waves, which may lie higher, or in a gap. Without that field a gap among the optical bands can also close, and a mode in it then isn't listed.", "local_modes": [{"r²SCAN_wavenumber_cm⁻¹": 702, "degeneracy": 1, "lies": "in the gap between the host's phonon bands, from 627 to 740 cm⁻¹", "motion": "It's mostly a motion of other atoms, with under a tenth of its kinetic energy on P#1.", "shares_of_its_kinetic_energy": {"C#2": 0.67, "P#1": 0.03}, "moves_for_a_longest_of_1": {"P#1": "0.01 0.02 -0.12", "C#2": "-0.03 0.68 0.73", "C#3": "0.02 -0.10 0.01", "C#4": "-0.02 -0.07 0.01"}, "changes_of_bonds_with_those_moves": {"P#1–C#2": 0.5}, "isotopes_in_r²SCAN": [{"change": "¹³C in place of ¹²C at C#2", "wavenumber_cm⁻¹": 683, "shift_cm⁻¹": -18.5}], "by_method_cm⁻¹": {"r²SCAN": 702, "HSE06": 711, "PBEsol": 692, "RPBE": 697}, "methods'_range_as_%_of_their_mean": 2.7}, {"r²SCAN_wavenumber_cm⁻¹": 674, "degeneracy": 1, "lies": "in the gap between the host's phonon bands, from 627 to 740 cm⁻¹", "motion": "It's mostly a motion of other atoms, with under a tenth of its kinetic energy on P#1.", "shares_of_its_kinetic_energy": {"C#3": 0.35, "C#4": 0.29, "Si#5": 0.08, "Si#6": 0.06, "P#1": 0.04}, "moves_for_a_longest_of_1": {"P#1": "-0.20 0.00 0.00", "C#3": "0.40 0.91 0.08", "C#4": "0.35 -0.84 -0.07", "Si#5": "-0.04 -0.29 -0.09", "Si#6": "-0.03 0.26 0.08"}, "changes_of_bonds_with_those_moves": {"P#1–C#3": 0.53, "P#1–C#4": -0.49, "P#1–Si#5": -0.12}, "by_method_cm⁻¹": {"r²SCAN": 674, "HSE06": 683, "PBEsol": 668, "RPBE": 669}, "methods'_range_as_%_of_their_mean": 2.2}, {"r²SCAN_wavenumber_cm⁻¹": 667, "degeneracy": 1, "lies": "in the gap between the host's phonon bands, from 627 to 740 cm⁻¹", "motion": "It's mostly a motion of other atoms, with under a tenth of its kinetic energy on P#1.", "shares_of_its_kinetic_energy": {"C#4": 0.32, "C#3": 0.26, "Si#6": 0.11, "Si#5": 0.09}, "moves_for_a_longest_of_1": {"P#1": "0.01 0.03 0.10", "C#2": "-0.01 0.03 0.09", "C#3": "0.41 0.80 0.04", "C#4": "-0.44 0.89 0.04", "Si#5": "-0.04 -0.34 -0.08", "Si#6": "0.04 -0.37 -0.09"}, "changes_of_bonds_with_those_moves": {"P#1–C#3": 0.42, "P#1–C#4": 0.46, "P#1–Si#5": -0.3, "P#1–Si#6": -0.31}, "by_method_cm⁻¹": {"r²SCAN": 667, "HSE06": 677, "PBEsol": 661, "RPBE": 663}, "methods'_range_as_%_of_their_mean": 2.4}], "light_atoms_in_r²SCAN": [{"atom": "P#1", "neighbours_Å": {"C#2": 1.796, "C#3": 1.81, "C#4": 1.811, "Si#5": 2.429, "Si#6": 2.431}, "principal_axes": [{"axis": "0.92 0.15 -0.35", "force_constant_eV/Å²": 32.8, "own_wavenumber_cm⁻¹": 537, "quartiles_cm⁻¹": [330, 420, 600]}, {"axis": "0.39 -0.35 0.85", "force_constant_eV/Å²": 32.5, "own_wavenumber_cm⁻¹": 534, "quartiles_cm⁻¹": [340, 420, 580]}, {"axis": "0.01 -0.92 -0.38", "force_constant_eV/Å²": 15.1, "own_wavenumber_cm⁻¹": 364, "quartiles_cm⁻¹": [300, 350, 400]}]}], "bonds_by_method_Å": {"mean from P#1 to C#2, C#3 and C#4": {"r²SCAN": 1.806, "HSE06": 1.805, "PBEsol": 1.802, "RPBE": 1.807}}, "host_crystal": {"primitive_cell_Å": ["3.0779 0.0000 0.0000", "-1.5390 2.6655 0.0000", "0.0000 0.0000 10.0772"], "supercell_matrices": {"96 sites": [[4, 2, 0], [-2, 2, 0], [1, 2, 1]]}}, "run_times": ["r²SCAN relaxation, force constants and local modes, in VASP, in the small cell (96 atoms): 1,921 s on 16 vCPUs (Intel Xeon).", "HSE06 relaxation and displacements, in VASP, in the small cell (96 atoms): 1,383 s on 32 vCPUs (Intel Xeon).", "PBEsol relaxation and displacements, in VASP, in the small cell (96 atoms): 305 s on 16 vCPUs (AMD EPYC).", "RPBE relaxation and displacements, in VASP, in the small cell (96 atoms): 389 s on 16 vCPUs (AMD EPYC).", "r²SCAN single point at another spin, in VASP, in the small cell (96 atoms): 101 s on 16 vCPUs (Intel Xeon)."]}